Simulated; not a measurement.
{"solid": "Ti", "about": "An element, for the thermochemistry of conductors' atomic layer deposition. It was relaxed from a database's structure, with no shaking. No other forms were searched, so this needn't be the lowest or the usual one.", "method": "Plane-wave PAW DFT, with no Hubbard U or spin–orbit coupling. rev-vdW-DF2 made the structures, and the other functionals are single points on those. Each energy had a search for lower electronic states, and is extrapolated to no smearing. optB88-vdW is close kin to rev-vdW-DF2, so their agreement shows little, and RPBE has no dispersion, which leaves layered and molecular crystals strained or unbound. Every functional's thermal terms come from rev-vdW-DF2's harmonic phonons (by phonopy), at a fixed volume, with no electronic, magnetic or configurational entropy. Melting, sublimation and other changes of phase are ignored.", "in_rev-vdW-DF2": {"space_group": "P6_3/mmc (194)", "volume_in_Å³_an_atom": 16.99, "shortest_distances_in_Å": {"Ti–Ti": 2.856}, "structure": {"cell": {"a_Å": 2.916, "b_Å": 2.916, "c_Å": 4.614, "alpha": 90.0, "beta": 90.0, "gamma": 120.0}, "fractional_positions": "Ti 0.3333 0.6667 0.2500; Ti 0.6667 0.3333 0.7500"}, "phonons": {"atoms_in_the_supercell": 52, "highest_in_cm⁻¹_with_no_LO–TO_splitting": 282, "zero_point_energy_in_eV_an_atom": 0.034, "entropy_at_298_K_in_J/K_a_mole_of_formula_units": 30.4}}, "relaxed_in_each_other_functional": {"r²SCAN+rVV10": {"volume_changes_by_percent": 1.1}, "optB88-vdW": {"volume_changes_by_percent": 0.5}, "RPBE": {"volume_changes_by_percent": 5.3}}, "run_times": ["rev-vdW-DF2 relaxation of a crystal (2 atoms): 4 s on 16 vCPUs (AMD EPYC).", "rev-vdW-DF2 single point, with a search for lower electronic states (2 atoms): 6 s on 16 vCPUs (AMD EPYC).", "r²SCAN+rVV10 single point, with a search for lower electronic states (2 atoms): 9 s on 16 vCPUs (AMD EPYC).", "optB88-vdW single point, with a search for lower electronic states (2 atoms): 7 s on 16 vCPUs (AMD EPYC).", "RPBE single point, with a search for lower electronic states (2 atoms): 6 s on 16 vCPUs (AMD EPYC).", "rev-vdW-DF2 forces for phonopy's finite displacements, in the DFT code (52 atoms): 212 s on 16 vCPUs (AMD EPYC).", "r²SCAN+rVV10 relaxation of a crystal (2 atoms): 4 s on 16 vCPUs (AMD EPYC).", "optB88-vdW relaxation of a crystal (2 atoms): 5 s on 16 vCPUs (AMD EPYC).", "RPBE relaxation of a crystal (2 atoms): 5 s on 16 vCPUs (AMD EPYC)."]}